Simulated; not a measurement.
{"property": "segregation of a dopant, solute or vacancy to a planar fault", "host": "Nb", "host_structure": "bcc", "fault": "coherent twin boundary on (1 1 2)", "guest": "Ag on a site of Nb", "series": ["Guests on sites of Nb at the coherent twin boundary on (1 1 2) in bcc Nb"], "definition": "A segregation energy is that of the cell with the guest at a site, less that with it at the reference, 8.8 Å from the fault's middle. A negative one means that the fault binds the guest. The crystal is mirrored across the boundary. As the clean fault relaxed, its two sides moved 0.5 Å sideways from the ideal structure's.", "method": "r²SCAN, with plane waves and PAW, in a fixed periodic cell of 156 sites, in which the faults lie 18 Å apart and the guest 9.3 Å from its images. The learned potential PET-MAD, which knows no charge, relaxed 15 starts, with the guest or its neighbours pushed off each site. r²SCAN relaxed every atom, from each ideal site, keeping each start's symmetry, with each grain's centre held sideways. The plane waves faded out smoothly about a cutoff of 420 eV, with Gaussian smearing of 0.2 eV, and energies are taken to zero width. It was relaxed on 4×4×1 k-points, and its energy is on 7×6×2 (generalised). The DFT code's search for lower electronic states ran on each final structure, on the coarser mesh, and included magnetic ones. PBEsol and RPBE repeated the main sites as single points on r²SCAN's structures, at 330 and 330 eV. The structures were scaled by 0.991 for PBEsol and 1.008 for RPBE, which brings the pure host to that functional's own volume. There is no spin–orbit coupling, and no vibration or temperature. Neighbours are listed out to 3.49 Å, or to 1.22 times the nearest one's distance if that is more.", "known_errors": "These segregation energies haven't been checked against measurements. Wider or longer cells, or denser k-meshes, moved the energies of ten substitutional solutes in nonmagnetic elemental metals by 0.005 eV (5%) on average, and at most by 0.02. Larger cells weren't tried in compounds. A search with three times the starts and no symmetry changed one of 13 cases drawn at random, none of them an interstitial, by over 0.01 eV. That was Ni in TiN, by 0.06, which can leave its site in several directions. A metal's expansion is an estimate, corrected by the finer mesh's stress and a guessed stiffness, and can differ by 0.05 Å from its relaxed structure's.", "doubts": ["Some of these results are doubtful; see the notes after them."], "segregation_energy_on_the_site_nearest_the_fault's_middle_eV": {"r2SCAN": -0.052, "PBEsol": -0.06, "RPBE": -0.061}, "agreement": "The methods agree on the sign. They span 0.009, or 16% of their mean size.", "sites": [{"height_ang": -0.68, "segregation_energy_eV": {"r2SCAN": -0.052, "PBEsol": -0.06, "RPBE": -0.061}, "r2SCAN": {"without_the_guest": {"neighbours_ang": "1 Nb at 2.805, 2 Nb at 2.842, 2 Nb at 2.861, 1 Nb at 2.908, 4 Nb at 3.060, 1 Nb at 3.242, 2 Nb at 3.380", "bader_charge_e": 0.01}, "neighbours_ang": "1 Nb at 2.863, 2 Nb at 2.868, 1 Nb at 2.898, 1 Nb at 2.917, 1 Nb at 2.933, 2 Nb at 3.049, 2 Nb at 3.060, 1 Nb at 3.204, 2 Nb at 3.367", "move_off_the_site_ang": 0.04, "bader_charge_e": -1.07, "segregation_on_the_coarser_mesh_eV": -0.036}}, {"height_ang": -2.06, "segregation_energy_eV": {"r2SCAN": 0.126, "PBEsol": 0.125, "RPBE": 0.095}, "r2SCAN": {"without_the_guest": {"neighbours_ang": "1 Nb at 2.805, 1 Nb at 2.829, 4 Nb at 2.844, 2 Nb at 2.861, 1 Nb at 3.287, 2 Nb at 3.299, 2 Nb at 3.380", "bader_charge_e": -0.03}, "neighbours_ang": "3 Nb at 2.868, 1 Nb at 2.877, 1 Nb at 2.892, 1 Nb at 2.900, 2 Nb at 2.906, 1 Nb at 3.201, 2 Nb at 3.269, 2 Nb at 3.387", "move_off_the_site_ang": 0.09, "bader_charge_e": -1.07, "segregation_on_the_coarser_mesh_eV": 0.12}}, {"height_ang": -3.38, "segregation_energy_eV": {"r2SCAN": 0.122}, "r2SCAN": {"without_the_guest": {"neighbours_ang": "2 Nb at 2.846, 1 Nb at 2.851, 2 Nb at 2.861, 2 Nb at 2.866, 1 Nb at 2.908, 1 Nb at 3.242, 2 Nb at 3.289, 2 Nb at 3.299, 1 Nb at 3.320", "bader_charge_e": 0.02}, "neighbours_ang": "3 Nb at 2.898, 4 Nb at 2.914, 1 Nb at 2.951, 1 Nb at 3.220, 2 Nb at 3.256, 2 Nb at 3.286, 1 Nb at 3.316", "move_off_the_site_ang": 0.02, "bader_charge_e": -1.08, "segregation_on_the_coarser_mesh_eV": 0.12}}, {"height_ang": -7.44, "segregation_energy_eV": {"r2SCAN": -0.033}, "r2SCAN": {"without_the_guest": {"neighbours_ang": "5 Nb at 2.859, 3 Nb at 2.866, 1 Nb at 3.295, 4 Nb at 3.304, 1 Nb at 3.319", "bader_charge_e": 0.0}, "neighbours_ang": "3 Nb at 2.908, 4 Nb at 2.911, 1 Nb at 2.917, 3 Nb at 3.286, 2 Nb at 3.296, 1 Nb at 3.303", "move_off_the_site_ang": 0.0, "bader_charge_e": -1.1, "segregation_on_the_coarser_mesh_eV": -0.031}}, {"height_ang": -8.78, "role": "the reference", "stands_at_eV": 0.0, "r2SCAN": {"without_the_guest": {"neighbours_ang": "8 Nb at 2.861, 6 Nb at 3.305", "bader_charge_e": 0.0}, "neighbours_ang": "6 Nb at 2.907, 2 Nb at 2.914, 6 Nb at 3.291", "move_off_the_site_ang": 0.0, "bader_charge_e": -1.1}}], "relaxation_volume_at_the_reference_from_the_cell's_pressure_r2SCAN_ang3": -1.2, "clean_fault_r2SCAN": {"energy_mJ_per_m2": 239, "expansion_along_the_normal_ang": 0.03, "volume_for_each_site_ang3": 18.06}, "perfect_crystal_r2SCAN": {"space_group": "Im-3m (229)", "unstrained_cell_to_which_the_indices_refer": {"a_ang": 3.304, "b_ang": 3.304, "c_ang": 3.304, "alpha": 90.0, "beta": 90.0, "gamma": 90.0}, "bulk_modulus_at_fixed_shape_and_sites_GPa": 174}, "structures_r2SCAN": {"about": "The atoms are those nearest the guest, in Å from it, with z along the fault's normal.", "cell_ang": [[0.0, -9.344, 0.0], [8.583, 4.672, 0.0], [0.0, 0.0, 35.13]], "at_a_height_of_-0.68_ang": ["Ag 0.000 0.000 0.000", "Nb -0.590 0.000 2.802", "Nb 0.860 -2.367 -1.373", "Nb 0.860 2.367 -1.373", "Nb -1.085 0.000 -2.687", "Nb -2.917 0.000 0.024", "Nb 2.932 0.000 0.078", "Nb 1.441 -2.304 1.384", "Nb 1.441 2.304 1.384", "Nb -1.437 2.305 1.409", "Nb -1.437 -2.305 1.409", "Nb 1.810 0.000 -2.644", "Nb -2.009 2.345 -1.342", "Nb -2.009 -2.345 -1.342", "Nb 2.301 0.000 2.821", "Nb -3.448 0.000 2.780", "Nb 3.706 -2.328 -1.326", "Nb 3.706 2.328 -1.326", "Nb -0.100 -2.333 -4.004", "Nb -0.100 2.333 -4.004", "Nb 0.023 4.672 0.049", "Nb 0.348 -2.323 4.092", "Nb 0.348 2.323 4.092", "Nb -3.923 0.000 -2.666", "Nb -4.282 2.331 1.409", "Nb -4.282 -2.331 1.409"], "at_the_reference": ["Ag 0.000 0.000 0.000", "Nb 0.963 0.000 2.741", "Nb -0.963 0.000 -2.741", "Nb 0.967 -2.375 -1.370", "Nb -0.967 2.375 1.370", "Nb 0.967 2.375 -1.370", "Nb -0.967 -2.375 1.370", "Nb 2.914 0.000 -0.001", "Nb -2.914 0.000 0.001", "Nb 1.901 0.000 -2.685", "Nb -1.901 0.000 2.685", "Nb 1.906 -2.326 1.339", "Nb -1.906 2.326 -1.339", "Nb 1.906 2.326 1.339", "Nb -1.906 -2.326 -1.339", "Nb 3.810 0.000 2.693", "Nb -3.810 0.000 -2.693", "Nb 0.006 -2.336 4.047", "Nb -0.006 -2.336 -4.047", "Nb 0.000 4.672 0.000", "Nb 0.006 2.336 4.047", "Nb -0.006 2.336 -4.047", "Nb -3.819 2.338 1.337", "Nb 3.819 -2.338 -1.337", "Nb -3.819 -2.338 1.337", "Nb 3.819 2.338 -1.337"]}, "notes_on_the_results": {"doubts": ["The two farthest sites differ by 0.033 eV, or 26% of the largest energy near the fault, so the reference is that uncertain."]}, "run_times": ["r²SCAN relaxation of the perfect crystal, in the DFT code (1 atoms): 10 s on 8 vCPUs (AMD EPYC).", "a search of a boundary's structures on the learned potential PET-MAD (26 atoms): 52 s on 16 vCPUs (AMD EPYC).", "r²SCAN relaxation of a fault, with single points of it and of the perfect crystal, in the DFT code (26 atoms): 2,596 s on 16 vCPUs (Intel Xeon).", "a search of a guest's sites and forms on the learned potential PET-MAD (156 atoms): 33 s on 16 vCPUs (Intel Xeon).", "r²SCAN runs of the wide cell without a guest, in the DFT code, 2 runs (156 atoms): 235 to 1,792 s each on 16 vCPUs (AMD EPYC, AMD EPYC 9755).", "r²SCAN relaxation and single point of a guest at one site, in the DFT code, 5 runs (156 atoms): 1,455 to 4,585 s each on 32 vCPUs (AMD EPYC, AMD EPYC 9755, Intel Xeon).", "PBEsol search for the perfect crystal's volume, in the DFT code (1 atoms): 4 s on 8 vCPUs (AMD EPYC).", "PBEsol single points on r²SCAN's structures, in the DFT code, 3 runs (156 atoms): 1,085 to 1,587 s each on 16 vCPUs (AMD EPYC 9755, Intel Xeon, Intel Xeon Platinum 8488C).", "RPBE search for the perfect crystal's volume, in the DFT code (1 atoms): 4 s on 8 vCPUs (AMD EPYC).", "RPBE single points on r²SCAN's structures, in the DFT code, 3 runs (156 atoms): 1,442 to 2,636 s each on 16 vCPUs (Intel Xeon)."]}